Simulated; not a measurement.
{"material": "R3m BaTiO₃(11-20) on P2₁/c LaTaO₄(100)", "family": "junctions of semiconductors and insulators", "design": {"substrate": "LaTaO4", "film": "BaTiO3 R3m", "fit": 1}, "method": "One abrupt interface between two stoichiometric slabs in vacuum, at 0 K, with the film strained to the substrate. Indices are on the axes of each space group's standard setting. Each crystal was relaxed beforehand in r²SCAN+rVV10 in VASP. The learned potential PET-MAD ranked its faces and endings, and with D3 chose the arrangement, and but for magnetic metals and some other magnets set the film's thinning and inner displacements and each slab's far face, which DFT holds as they are. r²SCAN+rVV10 in our DFT code (PAW, 480 eV, dipole correction) relaxed up to 6 Å on each side of the interface, and the same atoms of each slab alone, for up to three pairs of endings. The values are those of the pair with the highest work of separation less the cost of its two cuts, which is the potential's less what the bare slabs gain in DFT. Band edges are those of the unstrained bulk crystals in HSE06, plus any spin–orbit shift from r²SCAN in VASP, lined up by the atoms' potentials in each slab's middle, and followed to the interface along any field there.", "check_against_measurements": {"summary": "The valence offsets were compared with published measurements on 103 pairs, whatever face was measured, and the conduction offsets on 40, many of them derived from measured gaps. They were 0.91 and 0.93 eV off (root mean square). Half of the valence offsets were within 0.38 eV, but 19 missed by over 1 eV, and the worst by 3.9 eV. Sorted afterwards, those with a face that is said to be made neutral by a partly filled plane, or with a warning of a field, did no better than predicting no change, and those with a gap of over 6 eV were about 1.2 eV off. The work and the dipole are unchecked. About a fifth of the library was added after this comparison: most of its magnets, ordered alloys and semimetals, every crystal of over 24 atoms, and those with Pr, Nd or a noble gas.", "properties": {"valence offset": {"bar": "missed, with a mean error in a change of 0.92 eV, against a bar of 0.35 and 1.76 for predicting no change", "least_change_taken_as_resolved": "0.95 eV"}, "conduction offset": {"bar": "missed, with a mean error in a change of 0.70 eV, against a bar of 0.35 and 1.42 for predicting no change", "least_change_taken_as_resolved": "0.95 eV"}}}, "warnings": ["Nothing tests how far the two crystals would react in time, or whether this interface could be grown. Other faces, endings or oxygen contents can give very different values."], "caution": "Some of these results are doubtful; see the notes after them.", "substrate": {"formula": "LaTaO4", "space_group": "P2_1/c", "lattice_lengths_A": [7.617, 5.561, 7.799], "face": "(100)", "cells_in_the_ending": 1, "outer_planes_before_relaxing": "La₂O₂, O₂ at 0.3 Å, Ta₂O₂ at 1.6 Å, O₂ at 2.5 Å", "on_the_relaxed_bare_face": "each element's outermost atom lies at a depth of 0.0 Å for O, 0.6 Å for La and 1.4 Å for Ta", "hse06_gap_eV": 5.0, "r2scan_rvv10_gap_without_spin_orbit_coupling_eV": 3.98, "spin_orbit_coupling_included": true, "bare_ionisation_energy_eV": 7.08, "bare_electron_affinity_eV": 2.08}, "film": {"formula": "BaTiO3", "space_group": "R3m", "lattice_lengths_A": [5.654, 5.654, 6.944], "face": "(11-20)", "cells_in_the_ending": 1, "outer_planes_before_relaxing": "O, BaTiO at 1.4 Å, O₂ at 2.8 Å (the cut goes through a plane of O₂, and leaves it partly filled, with O)", "on_the_relaxed_bare_face": "each element's outermost atom lies at a depth of 0.0 Å for O, 1.1 Å for Ba and 1.3 Å for Ti", "note": "The lattice lengths are the unstrained crystal's, and the bare levels the strained film's.", "hse06_gap_eV": 3.67, "r2scan_rvv10_gap_without_spin_orbit_coupling_eV": 2.6, "spin_orbit_coupling_included": true, "bare_ionisation_energy_eV": 7.28, "bare_electron_affinity_eV": 3.61}, "fit": "2 cells of BaTiO₃(11-20) on 1 of LaTaO₄(100), with [1-102] along [010], in 43.4 Å² and 142 atoms; the film is strained by −1.8% and −2.6% in the plane and +1.5% along its normal", "values": {"valence_offset_eV": 0.07, "conduction_offset_eV": -1.26, "work_of_separation_J_per_m2": 1.34, "shortest_distance_across_A": 2.36, "interface_dipole_eV": 0.27, "alignment": "between types I and II, as the two valence edges are nearly level"}, "standard_errors": {"valence_offset_eV": 0.06, "conduction_offset_eV": 0.06, "interface_dipole_eV": 0.06}, "definitions": {"valence_offset_eV": "The film's valence edge less the substrate's.", "conduction_offset_eV": "The film's conduction edge less the substrate's.", "work_of_separation_J_per_m2": "The energy to part the interface into two relaxed slabs, with the film still strained.", "shortest_distance_across_A": "The shortest distance between an atom of the substrate and one of the film.", "interface_dipole_eV": "How far joining raises the film's levels against the substrate's, from where a common vacuum level puts them.", "standard_errors": "Rough allowances for tied endings, a field in a slab, charge in r²SCAN's bands or a semimetal's gap on the k-mesh. They aren't statistical, and leave out the method's own error."}, "search": ["the learned potential PET-MAD, with D3's dispersion, relaxed 32 placings, and has a work of separation of 1.45 J/m² for this one", "LaTaO₄ ends, before relaxing and in one cell of its face, in La₂O₂, O₂ at 0.3 Å, Ta₂O₂ at 1.6 Å, O₂ at 2.5 Å", "BaTiO₃ ends, before relaxing and in one cell of its face, in O, BaTiO at 1.4 Å, O₂ at 2.8 Å (the cut goes through a plane of O₂, and leaves it partly filled, with O)"], "other_endings": [], "bonding": "shortest distance across 2.36 Å (O–La, the film's atom first); contacts within 1.17 times their covalent radii and 0.7 Å of both atoms' shortest: O–La 4.6 per nm² at 2.36 Å, Ba–O 6.9 per nm² at 2.66–2.88 Å", "structure": {"cell_A": [[5.561, 0.0, 0.0], [0.0, 7.799, 0.0], [0.0, 0.0, 56.0]], "symbols": "O O La La O O Ta Ta O O O O O O O O Ta Ta O O La La O O O O La La O O Ta Ta O O O O O O O O Ta Ta O O La La O O O O La La O O Ta Ta O O O O O O O O Ta Ta O O La La O O O Ba Ti O O O Ba Ti O O O Ba Ti O O O Ba Ti O O O Ba Ti O O O Ba Ti O O O Ba Ti O O O Ba Ti O O O Ba Ti O O O Ba Ti O O O Ba Ti O O O Ba Ti O O O Ba Ti O O O Ba Ti O O", "substrate_atoms": 72, "positions_from_the_learned_potential_A": [[0.04, 1.83, 7.02], [2.74, 5.72, 7.02], [4.11, 3.58, 7.63], [4.24, 7.48, 7.64], [2.84, 1.55, 7.34], [5.5, 5.45, 7.33], [1.31, 1.71, 8.45], [1.47, 5.61, 8.45], [0.97, 7.57, 8.54], [1.81, 3.67, 8.54], [3.23, 6.16, 9.47], [5.11, 2.25, 9.47], [2.34, 1.47, 10.18], [0.44, 5.38, 10.18], [4.64, 0.03, 11.07], [3.71, 3.93, 11.07], [4.27, 5.82, 11.09], [4.07, 1.92, 11.09], [2.84, 6.1, 12.35], [5.51, 2.2, 12.35], [1.51, 4.0, 12.4], [1.27, 0.1, 12.4], [5.47, 5.78, 12.69], [2.87, 1.88, 12.69], [0.09, 0.25, 14.44], [2.69, 4.15, 14.44], [4.05, 2.03, 14.73], [4.29, 5.93, 14.73], [2.73, 7.74, 14.78], [0.06, 3.84, 14.78], [1.3, 0.18, 16.05], [1.48, 4.08, 16.05], [0.92, 6.01, 16.05], [1.86, 2.11, 16.05], [3.25, 4.61, 16.9], [5.09, 0.71, 16.9], [2.31, 7.71, 17.7], [0.47, 3.81, 17.7], [4.64, 6.32, 18.55], [3.7, 2.42, 18.55], [4.26, 4.35, 18.55], [4.08, 0.45, 18.55], [2.84, 4.59, 19.82], [5.51, 0.69, 19.82], [1.51, 2.49, 19.86], [1.27, 6.39, 19.86], [5.47, 4.27, 20.16], [2.87, 0.37, 20.16], [0.09, 6.54, 21.91], [2.69, 2.64, 21.91], [4.05, 0.52, 22.2], [4.29, 4.42, 22.2], [2.73, 6.23, 22.25], [0.06, 2.33, 22.25], [1.3, 6.49, 23.52], [1.49, 2.59, 23.52], [0.92, 4.5, 23.51], [1.84, 0.6, 23.53], [3.22, 3.05, 24.4], [5.13, 6.94, 24.4], [2.33, 6.18, 25.13], [0.47, 2.34, 25.17], [4.56, 4.71, 26.06], [3.78, 0.82, 26.01], [4.25, 2.74, 26.12], [4.11, 6.65, 26.11], [2.73, 2.91, 27.26], [0.01, 6.82, 27.3], [1.47, 0.85, 27.05], [1.31, 4.77, 27.05], [5.38, 2.64, 27.67], [2.88, 6.61, 27.58], [2.14, 0.86, 48.98], [3.52, 2.81, 47.92], [0.94, 0.86, 47.71], [0.56, 2.82, 47.82], [2.07, 0.87, 46.3], [4.79, 0.87, 46.38], [0.74, 2.8, 44.89], [3.6, 0.83, 44.94], [3.47, 2.83, 44.93], [4.85, 0.87, 43.51], [2.07, 0.87, 43.48], [3.53, 2.79, 42.05], [0.79, 0.81, 42.05], [0.71, 2.82, 42.06], [2.07, 0.87, 40.64], [4.85, 0.87, 40.61], [0.75, 2.79, 39.18], [3.57, 0.81, 39.18], [3.49, 2.82, 39.19], [4.85, 0.87, 37.77], [2.07, 0.87, 37.74], [3.53, 2.79, 36.31], [0.79, 0.81, 36.31], [0.71, 2.82, 36.32], [2.07, 0.86, 34.92], [4.87, 0.86, 34.82], [0.74, 2.78, 33.52], [3.59, 0.81, 33.42], [3.46, 2.83, 33.47], [4.73, 0.88, 31.91], [2.04, 0.84, 32.1], [3.53, 2.82, 29.91], [0.83, 0.85, 30.81], [0.57, 2.81, 30.72], [1.93, 0.9, 29.33], [2.14, 4.76, 48.98], [3.52, 6.71, 47.92], [0.94, 4.76, 47.71], [0.56, 6.72, 47.82], [2.07, 4.77, 46.3], [4.79, 4.77, 46.38], [0.74, 6.7, 44.89], [3.6, 4.73, 44.94], [3.47, 6.73, 44.93], [4.85, 4.77, 43.51], [2.07, 4.77, 43.48], [3.53, 6.69, 42.05], [0.79, 4.71, 42.05], [0.71, 6.72, 42.06], [2.07, 4.77, 40.64], [4.85, 4.77, 40.61], [0.75, 6.69, 39.18], [3.57, 4.71, 39.18], [3.49, 6.72, 39.19], [4.85, 4.77, 37.77], [2.07, 4.77, 37.74], [3.53, 6.69, 36.31], [0.79, 4.71, 36.31], [0.71, 6.72, 36.32], [2.07, 4.76, 34.92], [4.87, 4.76, 34.83], [0.73, 6.69, 33.52], [3.59, 4.7, 33.43], [3.47, 6.73, 33.46], [4.73, 4.77, 31.92], [2.06, 4.78, 32.09], [3.44, 6.69, 30.2], [0.82, 4.72, 30.83], [0.55, 6.74, 30.66], [1.83, 4.74, 29.32]], "relaxed_positions_A": [[0.04, 1.83, 7.02], [2.74, 5.72, 7.02], [4.11, 3.58, 7.63], [4.24, 7.48, 7.64], [2.84, 1.55, 7.34], [5.5, 5.45, 7.33], [1.31, 1.71, 8.45], [1.47, 5.61, 8.45], [0.97, 7.57, 8.54], [1.81, 3.67, 8.54], [3.23, 6.16, 9.47], [5.11, 2.25, 9.47], [2.34, 1.47, 10.18], [0.44, 5.38, 10.18], [4.64, 0.03, 11.07], [3.71, 3.93, 11.07], [4.27, 5.82, 11.09], [4.07, 1.92, 11.09], [2.84, 6.1, 12.35], [5.51, 2.2, 12.35], [1.51, 4.0, 12.4], [1.27, 0.1, 12.4], [5.47, 5.78, 12.69], [2.87, 1.88, 12.69], [0.09, 0.25, 14.44], [2.69, 4.15, 14.44], [4.05, 2.03, 14.73], [4.29, 5.93, 14.73], [2.73, 7.74, 14.78], [0.06, 3.84, 14.78], [1.3, 0.18, 16.05], [1.48, 4.08, 16.05], [0.92, 6.01, 16.05], [1.86, 2.11, 16.05], [3.25, 4.61, 16.9], [5.09, 0.71, 16.9], [2.31, 7.71, 17.7], [0.47, 3.81, 17.7], [4.64, 6.32, 18.55], [3.7, 2.42, 18.55], [4.26, 4.35, 18.55], [4.08, 0.45, 18.55], [2.84, 4.59, 19.82], [5.51, 0.69, 19.82], [1.51, 2.49, 19.86], [1.27, 6.39, 19.86], [5.47, 4.27, 20.16], [2.87, 0.37, 20.16], [0.09, 6.54, 21.91], [2.69, 2.64, 21.91], [4.05, 0.52, 22.2], [4.29, 4.42, 22.2], [2.73, 6.23, 22.25], [0.06, 2.33, 22.25], [1.3, 6.48, 23.51], [1.49, 2.58, 23.51], [0.92, 4.5, 23.53], [1.84, 0.6, 23.55], [3.23, 3.05, 24.4], [5.12, 6.93, 24.41], [2.32, 6.18, 25.14], [0.48, 2.34, 25.18], [4.56, 4.71, 26.06], [3.78, 0.81, 26.01], [4.25, 2.73, 26.11], [4.1, 6.64, 26.11], [2.73, 2.91, 27.26], [-0.0, 6.82, 27.32], [1.47, 0.84, 27.03], [1.31, 4.77, 27.02], [5.37, 2.63, 27.68], [2.87, 6.6, 27.58], [2.13, 0.87, 48.98], [3.51, 2.82, 47.92], [0.93, 0.87, 47.72], [0.55, 2.82, 47.83], [2.06, 0.87, 46.31], [4.77, 0.87, 46.39], [0.73, 2.81, 44.89], [3.59, 0.84, 44.94], [3.46, 2.83, 44.93], [4.84, 0.88, 43.51], [2.06, 0.88, 43.48], [3.52, 2.8, 42.05], [0.78, 0.82, 42.05], [0.7, 2.83, 42.06], [2.06, 0.88, 40.64], [4.84, 0.88, 40.61], [0.73, 2.8, 39.19], [3.56, 0.82, 39.18], [3.48, 2.83, 39.19], [4.84, 0.88, 37.77], [2.06, 0.88, 37.74], [3.52, 2.8, 36.32], [0.78, 0.82, 36.31], [0.7, 2.83, 36.32], [2.06, 0.87, 34.92], [4.86, 0.87, 34.83], [0.73, 2.79, 33.52], [3.58, 0.82, 33.42], [3.46, 2.83, 33.48], [4.72, 0.87, 31.92], [2.03, 0.84, 32.11], [3.53, 2.83, 29.89], [0.84, 0.87, 30.8], [0.57, 2.81, 30.73], [1.94, 0.9, 29.34], [2.13, 4.77, 48.98], [3.51, 6.72, 47.92], [0.93, 4.77, 47.72], [0.55, 6.72, 47.83], [2.06, 4.77, 46.31], [4.77, 4.77, 46.39], [0.73, 6.71, 44.89], [3.59, 4.74, 44.94], [3.46, 6.73, 44.93], [4.84, 4.78, 43.51], [2.06, 4.78, 43.48], [3.52, 6.7, 42.05], [0.78, 4.72, 42.05], [0.7, 6.73, 42.06], [2.06, 4.78, 40.64], [4.84, 4.78, 40.61], [0.73, 6.7, 39.19], [3.56, 4.72, 39.18], [3.48, 6.73, 39.19], [4.84, 4.78, 37.77], [2.06, 4.78, 37.74], [3.52, 6.7, 36.32], [0.78, 4.72, 36.31], [0.7, 6.73, 36.32], [2.06, 4.77, 34.92], [4.86, 4.77, 34.83], [0.72, 6.7, 33.52], [3.58, 4.71, 33.43], [3.47, 6.73, 33.47], [4.72, 4.77, 31.93], [2.05, 4.79, 32.1], [3.44, 6.7, 30.17], [0.82, 4.74, 30.83], [0.55, 6.73, 30.67], [1.82, 4.73, 29.32]], "largest_force_eV_per_A": 0.044}, "notes_on_the_results": {"warnings": ["The slab of BaTiO₃ carries a field, by which its levels are put 0.41 eV lower at the interface than in its middle. The values are less sure for that.", "BaTiO₃'s bare levels, and so the dipole, are those of its partly filled plane, and may be far from a real surface's. So may the line-up, where the crystals hardly bond."]}, "run_times": ["structure search with the learned potential PET-MAD and D3 (142 atoms): 233 s on 16 vCPUs (Intel Xeon).", "r²SCAN+rVV10 potentials and edges of a bulk crystal in our DFT code, 2 runs (5 to 24 atoms): 8 s each on 16 vCPUs (AMD EPYC, Intel Xeon).", "HSE06 band edges of a bulk crystal in our DFT code (24 atoms): 14 s on 60 vCPUs (AMD EPYC).", "HSE06 band edges of a bulk crystal in our DFT code (5 atoms): 6 s on 16 vCPUs (AMD EPYC).", "r²SCAN+rVV10 relaxation of a slab in our DFT code, 3 runs (70 to 142 atoms): 41 to 401 s each on 16 vCPUs (AMD EPYC).", "r²SCAN+rVV10 single point of a slab in our DFT code, 3 runs (70 to 142 atoms): 80 to 146 s each on 16 vCPUs (AMD EPYC, Intel Xeon)."]}